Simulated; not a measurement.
{"property": "nucleation of a metal on a surface: a small cluster, flat against heaped", "metal": "W", "atoms": 3, "substrate": "α-cristobalite SiO₂(101) with 2.4 OSiMe₃ and 2.4 OH per nm²", "series": ["W clusters on α-cristobalite SiO₂(101) with 2.4 OSiMe₃ and 2.4 OH per nm², by the number of atoms", "Clusters of 3 atoms on α-cristobalite SiO₂(101) with 2.4 OSiMe₃ and 2.4 OH per nm², by the metal", "Clusters of 3 W atoms, by the substrate"], "slab": "The slab was cut from the bulk crystal, with two sheets of tetrahedra. Its lowest layers are held at the bulk's places, and their cut bonds are capped with H. Its top was annealed with the learned potential PET-MAD-S 1.6, and r²SCAN+rVV10 then chose among several forms. SiMe₃ took the place of H in half of the silanols. Its cell has 160 atoms. The groups are crowded, and this is one of several ways to place them.", "method": "Plane-wave PAW DFT, with a dipole correction, a 2×2 k-mesh and 0.03 eV of Gaussian smearing, from which the energies are extrapolated to none. r²SCAN+rVV10 (cutoff 570 eV) chose the structures. PBEsol (510 eV) and rev-vdW-DF2 (510 eV) relaxed those again wherever they give a value, with no wider search. All are on r²SCAN+rVV10's lattice. In the DFT code each final energy had a search for lower electronic states with collinear spins, which doesn't try every magnetic order. There is no spin–orbit, zero-point or thermal term, and no vibrations were calculated. The free atom is in each method's lowest state, which needn't be the real atom's.", "search": "The learned potentials PET-MAD-S v1.6.0 and PET-OMat-S v1.0.0 (with D3) and a third one relaxed 434 random, grown and altered starts, some of them as deep as the lone adatom, and any that split or came within 4.3 Å of its periodic image was dropped. r²SCAN+rVV10 at 450 eV on a 1×1 k-mesh shifted off Γ began to relax 48 of their low structures, and went on with 9, of which 6 had the full settings. A potential also chose some of the relaxations' steps, but every structure here ends on DFT's own forces (at most 0.06 eV/Å, or 0.08 in the other relaxed methods).", "definitions": "A cluster is heaped if an atom sits on top of others, or stands over 1.2 Å above one and clearly further from the slab, so an upright one counts. Any other is called flat, and can be tilted, puckered or even three-dimensional. Either may be a saddle. One under which a bond of the slab has parted counts apart, as reacted. Reactions, alloying and defects weren't searched for. But for their difference, the energies are of the lower of flat and heaped, and a positive binding is a gain.", "known_errors": "This method missed our own marks against measurements. In r²SCAN+rVV10, dimers' binding on metals had a median error of 47% (0.09 eV; always guessing the measured median gives 34%), too strong in 6 of 14, with the right sign in 10 of 11 changes over 0.1 eV. Lone atoms' binding, nearly all on metals, had a median error of 26% (0.53 eV; always guessing the measured median gives 15%), too strong in 21 of 26, with the right sign in 48 of 62 changes over 0.1 eV. Whether the flat cluster of six is the lower gave the observed wetting in 50 of 59 pairs, and wrongly said 'wets' in 9 and 'does not wet' in 0, while guessing that metals alone are wetted gets 50. No nitride, silica or passivated face was among these. A search of twice the effort from another seed, on 25 random pairs of this sort, ended over 0.1 eV lower for 8 of 129 structures and as much higher for 1 (by at most 1.2 eV, or 11% of that one's binding against free atoms). It found 6 forms that the first hadn't, and missed 3. With a denser mesh (and a metal one layer thicker) or a wider sheet, the binding per atom of 12 clusters of four against free atoms moved by at most 0.09 eV (2%). Heaped less flat moved by at most 0.11 eV (10% of its mean size), but for one case whose new search missed the lowest heap, by 2.0 eV.", "doubts": ["Some of these results are doubtful; see the notes after them."], "note": "Its flat form's atoms differ in height by 1.4 Å, so that form isn't a level layer.", "energies_eV": {"heaped less flat, for the whole cluster (positive if flat is lower)": {"r²SCAN+rVV10": -0.07, "rev-vdW-DF2": -0.05}, "binding per atom, against lone adatoms": {"r²SCAN+rVV10": 2.81, "rev-vdW-DF2": 3.55}, "binding of the last atom, against a lone adatom": {"r²SCAN+rVV10": 4.35, "rev-vdW-DF2": 5.14}, "energy per atom over the bulk metal": {"r²SCAN+rVV10": 5.01, "rev-vdW-DF2": 4.7}, "binding per atom, against free atoms": {"r²SCAN+rVV10": 3.34, "rev-vdW-DF2": 4.03}}, "agreement_on_the_sign": {"heaped less flat, for the whole cluster (positive if flat is lower)": "too close to tell, as a value is within 0.05 eV of zero", "binding per atom, against lone adatoms": "all 2 methods agree"}, "changes_of_form": ["In PBEsol the flat cluster reacted with the surface.", "In PBEsol the heaped cluster reacted with the surface."], "reacted_over_the_lowest_intact_in_r²SCAN+rVV10_eV": -3.82, "structures_in_r²SCAN+rVV10": {"surface_cell_ang": [[12.86, 0.0], [-2.05, 12.69]], "flat": {"shape": "planar", "raised_atoms": 0, "distances_between_neighbours_ang": [2.23, 2.28, 2.36], "each_atom's_nearest_in_the_slab_ang": ["O 2.31, H 2.51", "H 2.29", "O 2.43, H 2.44, H 2.65, H 2.71, H 2.73, C 2.74"], "heights_over_the_clean_slab's_highest_atom_but_H_ang": [-1.78, -0.62, -2.01], "largest_move_of_a_slab_atom_but_H_ang": 0.57, "bader_charge_e": 0.35, "atoms'_Hirshfeld_moments_muB": [-0.3, -0.3, 0.6], "moment_of_the_cell_muB": 0.0, "highest_filled_and_lowest_empty_level_on_the_mesh_from_the_vacuum_eV": [-2.95, -1.95], "binding_within_the_cluster_lifted_off_and_frozen_eV": 8.1, "binding_of_that_frozen_cluster_to_the_slab_eV": 1.84, "distance_to_its_periodic_image_ang": 10.9, "atoms_from_its_middle_ang": ["W 0.80 0.95 -0.31", "W -1.03 0.24 0.85", "W 0.23 -1.19 -0.54"], "nearest_slab_atoms_ang": ["H -3.15 0.34 -0.03", "O 0.10 2.42 -1.94", "O -0.39 -1.82 -2.80", "H 1.24 -3.11 0.57", "H 0.92 3.21 0.79", "H 0.23 -3.84 -0.74", "H 2.80 -0.60 -1.25", "H 1.90 -3.26 -1.08", "H -0.61 2.93 -1.53", "C 1.24 -3.73 -0.34", "H -3.67 0.34 1.69", "C -3.77 0.85 0.73", "H -1.09 -2.55 1.56", "H -3.42 1.88 0.84", "H 3.36 1.53 1.33", "O -1.94 -3.39 -1.34", "Si 0.61 -1.05 -3.87", "C 1.52 4.11 0.58", "O 0.75 0.54 -3.65"]}, "heaped": {"shape": "planar", "raised_atoms": 1, "distances_between_neighbours_ang": [2.21, 2.26, 2.4], "each_atom's_nearest_in_the_slab_ang": ["H 2.52, H 2.73", "H 2.29, O 2.31, H 2.42, H 2.42, H 2.52", "O 2.31, H 2.31, H 2.53, H 2.64"], "heights_over_the_clean_slab's_highest_atom_but_H_ang": [0.14, -1.42, -1.66], "largest_move_of_a_slab_atom_but_H_ang": 1.25, "bader_charge_e": 0.37, "atoms'_Hirshfeld_moments_muB": [0.0, 0.0, 0.0], "moment_of_the_cell_muB": 0.0, "highest_filled_and_lowest_empty_level_on_the_mesh_from_the_vacuum_eV": [-2.82, -1.63], "binding_within_the_cluster_lifted_off_and_frozen_eV": 8.06, "binding_of_that_frozen_cluster_to_the_slab_eV": 1.96, "distance_to_its_periodic_image_ang": 10.9, "atoms_from_its_middle_ang": ["W -0.52 0.51 1.12", "W 1.27 0.23 -0.44", "W -0.76 -0.74 -0.68"], "nearest_slab_atoms_ang": ["H 1.66 1.77 1.21", "O -1.84 0.51 -2.29", "O 2.48 1.81 -1.62", "H -1.28 -2.55 0.65", "H 3.40 -0.63 -1.22", "H 3.25 -0.73 0.58", "H 1.59 -1.85 -1.82", "H -0.69 -3.25 -0.92", "H -1.69 1.39 -1.92", "H -1.22 3.12 0.76", "C 3.94 -0.56 -0.26", "C -1.29 -3.45 -0.02", "H -3.60 -1.39 -0.28", "C 2.62 2.35 1.18", "H -3.24 -1.83 -1.96", "H 4.41 0.42 -0.17", "O -0.71 -1.21 -3.88", "Si 3.07 2.99 -0.52", "H 3.40 1.73 1.62", "C -3.75 -2.16 -1.04"]}, "reacted": {"shape": "planar", "distances_between_neighbours_ang": [2.28, 2.49, 2.84], "each_atom's_nearest_in_the_slab_ang": ["H 1.75, H 1.80, C 2.24, O 2.28, O 2.33", "H 1.83, O 1.99", "H 1.94, C 2.15, O 2.17"], "heights_over_the_clean_slab's_highest_atom_but_H_ang": [-2.43, -2.37, -2.75], "slab_bonds_parted": {"C–H": 2, "O–Si": 1}, "largest_move_of_a_slab_atom_but_H_ang": 2.9, "bader_charge_e": 2.84, "atoms'_Hirshfeld_moments_muB": [1.4, 0.3, 0.0], "moment_of_the_cell_muB": 2.0, "highest_filled_and_lowest_empty_level_on_the_mesh_from_the_vacuum_eV": [-3.48, -2.37], "distance_to_its_periodic_image_ang": 10.5, "atoms_from_its_middle_ang": ["W -0.45 1.54 0.08", "W 1.34 -0.66 0.15", "W -0.89 -0.89 -0.23"], "nearest_slab_atoms_ang": ["H -1.63 0.51 0.88", "H 1.24 1.13 0.52", "O 2.36 -2.33 0.51", "C -1.92 -1.96 1.32", "O -0.80 -1.05 -2.39", "C -0.63 2.95 1.82", "O 0.61 3.48 -0.46", "O -2.34 2.60 -0.79", "Si 0.94 -0.69 -2.18", "H 1.82 -3.13 0.48", "H 2.58 -0.54 2.44", "H -1.59 -3.01 1.28", "H -1.69 -1.60 2.33", "H -0.36 2.49 2.77", "H -1.63 3.38 1.94", "H -2.88 3.08 -0.14", "O -3.29 -0.95 -1.85", "Si 0.62 4.12 1.14", "Si -2.21 -0.40 -2.91", "O 4.16 0.42 -0.31", "C 3.18 0.38 2.47", "H 2.52 1.23 2.42", "O 1.61 -2.04 -2.84", "Si -3.77 -1.81 1.22", "H 3.77 -2.97 -0.26"]}}, "lone_adatom": {"binding_against_the_free_atom_eV": {"r²SCAN+rVV10": 0.53, "PBEsol": 0.36, "rev-vdW-DF2": 0.48}, "in_r²SCAN+rVV10": {"each_atom's_nearest_in_the_slab_ang": ["H 2.60, O 2.66, H 2.70"], "heights_over_the_clean_slab's_highest_atom_but_H_ang": [-1.54], "largest_move_of_a_slab_atom_but_H_ang": 0.7, "bader_charge_e": 0.16, "atoms'_Hirshfeld_moments_muB": [5.3], "moment_of_the_cell_muB": 6.0, "highest_filled_and_lowest_empty_level_on_the_mesh_from_the_vacuum_eV": [-3.39, -1.72]}}, "free_atom's_unpaired_electrons": {"r²SCAN+rVV10": 6.0, "PBEsol": 6.0, "rev-vdW-DF2": 6.0, "HSE06+D3(BJ)": 6.0}, "bulk_metal_cohesive_energy_eV": {"r²SCAN+rVV10": 8.35, "PBEsol": 9.14, "rev-vdW-DF2": 8.73}, "clean_slab_in_r²SCAN+rVV10": {"band_edges_from_the_vacuum_on_a_2x2_mesh_through_Gamma_eV": [-6.86, -0.93]}, "other_runs": "Those of the lone adatom, the clean slab and the other references are in this pair's record of two atoms, and each smaller cluster's in its own.", "notes_on_the_results": {"doubts": ["Under the lone adatom, a slab atom over 4.5 Å away moved by 0.5 Å, so its energy may include a change of the surface itself.", "The lone adatom lies 1.5 Å below the slab's highest atom but H, and so in the surface or a hollow of it.", "Under the flat cluster of 2, a slab atom over 4.5 Å away moved by 0.8 Å, so its energy may include a change of the surface itself.", "An atom of the flat cluster of 2 lies 1.5 Å below the slab's highest atom but H, and so in the surface or a hollow of it.", "Under the heaped cluster of 2, a slab atom over 4.5 Å away moved by 0.9 Å, so its energy may include a change of the surface itself.", "An atom of the heaped cluster of 2 lies 2.2 Å below the slab's highest atom but H, and so in the surface or a hollow of it.", "Under the flat cluster, a slab atom over 4.5 Å away moved by 0.6 Å, so its energy may include a change of the surface itself.", "An atom of the flat cluster lies 2.0 Å below the slab's highest atom but H, and so in the surface or a hollow of it.", "Under the heaped cluster, a slab atom over 4.5 Å away moved by 1.1 Å, so its energy may include a change of the surface itself.", "An atom of the heaped cluster lies 1.7 Å below the slab's highest atom but H, and so in the surface or a hollow of it.", "With 1, 2 and 3 W a reacted structure lies lower in r²SCAN+rVV10, so the intact ones that the energies use are only metastable."]}, "run_times": ["relaxations with a learned potential, and not DFT, 4 runs (163 atoms): 1 to 18 s each on one shared H100.", "search for a cluster's structures on the learned potential PET-MAD-S v1.6.0 (163 atoms): 2,431 s on 8 vCPUs (AMD EPYC).", "search for a cluster's structures on the learned potential PET-OMat-S v1.0.0 (163 atoms): 2,406 s on 8 vCPUs (AMD EPYC).", "r²SCAN+rVV10 points of a first look at a cluster, in the DFT code, 7 runs (163 atoms): 514 to 1,213 s each on 8 vCPUs (AMD EPYC 9755, Intel Xeon).", "r²SCAN+rVV10 points of a first look at a cluster (first steps chosen on PET-OMat-S v1.0.0, corrected to them), in the DFT code, 10 runs (163 atoms): 381 to 1,614 s each on 8 vCPUs (AMD EPYC, AMD EPYC 9755, Intel Xeon).", "r²SCAN+rVV10 points of a first look at a cluster (first steps chosen on PET-MAD-S v1.6.0, corrected to them), in the DFT code, 10 runs (163 atoms): 373 to 1,462 s each on 8 vCPUs (AMD EPYC, AMD EPYC 9755, Intel Xeon).", "r²SCAN+rVV10 points that relax a cluster, in the DFT code, 6 runs (163 atoms): 274 to 896 s each on 8 vCPUs (AMD EPYC, AMD EPYC 9755, Intel Xeon).", "r²SCAN+rVV10 points that relax a cluster (first steps chosen on PET-MAD-S v1.6.0, corrected to them), in the DFT code, 2 runs (163 atoms): 1,445 to 5,912 s each on 8 vCPUs (AMD EPYC 9755, Intel Xeon).", "r²SCAN+rVV10 points that relax a cluster, with the search for lower states, in the DFT code, 4 runs (163 atoms): 878 to 1,592 s each on 16 vCPUs (AMD EPYC, Intel Xeon).", "r²SCAN+rVV10 points that relax a cluster, with the search for lower states (first steps chosen on PET-MAD-S v1.6.0, corrected to them), in the DFT code (163 atoms): 428 s on 16 vCPUs (AMD EPYC).", "search for a cluster's structures at the lone adatom's depth, on the learned potential PET-MAD-S v1.6.0, 3 runs (163 atoms): 465 to 815 s each on 16 vCPUs (AMD EPYC, Intel Xeon).", "search for a cluster's structures at the lone adatom's depth, on the learned potential PET-OMat-S v1.0.0, 3 runs (163 atoms): 389 to 610 s each on 16 vCPUs (AMD EPYC, Intel Xeon).", "r²SCAN+rVV10 points of a first look at a cluster (first steps chosen on PET-MAD-S v1.6.0, corrected to them), in the DFT code, 11 runs (163 atoms): 29 to 48 s each on one H100.", "r²SCAN+rVV10 points of a first look at a cluster (first steps chosen on PET-OMat-S v1.0.0, corrected to them), in the DFT code, 10 runs (163 atoms): 26 to 42 s each on one H100.", "r²SCAN+rVV10 points that relax a cluster (first steps chosen on PET-MAD-S v1.6.0, corrected to them), in the DFT code (163 atoms): 40 s on one H100.", "r²SCAN+rVV10 points that relax a cluster, with the search for lower states (first steps chosen on PET-MAD-S v1.6.0, corrected to them), in the DFT code (163 atoms): 59 s on one H100.", "PBEsol points that relax a cluster, with the search for lower states, in the DFT code, 6 runs (163 atoms): 299 to 991 s each on 16 vCPUs (AMD EPYC, Intel Xeon).", "rev-vdW-DF2 points that relax a cluster, with the search for lower states, in the DFT code, 2 runs (163 atoms): 445 to 1,047 s each on 16 vCPUs (AMD EPYC).", "r²SCAN+rVV10 single points of a cluster lifted off its slab, with the search for lower states, in the DFT code, 2 runs (3 atoms): 239 to 1,067 s each on 8 vCPUs (Intel Xeon)."]}